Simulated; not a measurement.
{"series": "Adsorption of NHx on GaN(0001), with NH₂ on three in four of the top Ga atoms and NH₃ on the rest", "what_changes": "the number of H", "about": "These values are gathered from the members' own records, and the series may have further members that aren't given here. A pair of members is compared in the methods that have both. The methods disagree on it if two put it in opposite orders, each by more than any stated margin, and it's otherwise too close to tell if one is within that margin. Signs are counted likewise. A percentage is null where the mean size is within the margin. Agreement between methods doesn't show that they're right.", "quantities": [{"quantity": "adsorption energy, in eV", "methods_and_checks": ["Plane-wave PAW DFT, with one adsorbate in a periodic slab's cell. A learned potential proposed the poses, r²SCAN+rVV10 relaxed the best, and the other functionals took its lowest structure, which they relaxed again on metals and left as it was elsewhere, so another form may be lower in them. Each value is for the lowest structure found in which the adsorbate stays whole, counted from the clean slab and the free adsorbate, and is negative for binding. A member that reacted in every start, or in effect in its lowest structure, is missing. Reactions weren't searched for and no barrier was calculated, so a member with no remark on a lower product may be only metastable too. Members can also differ in their cell, as each one's coverage shows, and unlike surfaces in their slab's thickness and in how fully they're ended."], "members": [{"member": "N", "note": "1.0 per nm²; no bond to the surface; the search also met a lower product of a reaction, at -2.47 eV in r²SCAN+rVV10; its class is unchecked against measurements", "r²SCAN+rVV10": -0.1, "rev-vdW-DF2": -0.11, "RPBE-D3": -0.11, "HSE06-D3": -0.08, "ωB97M-V": -0.08}, {"member": "NH2", "note": "1.0 per nm²; hydrogen-bonded; its class is unchecked against measurements", "r²SCAN+rVV10": -0.27, "rev-vdW-DF2": -0.3, "RPBE-D3": -0.3, "HSE06-D3": -0.21, "ωB97M-V": -0.21}, {"member": "NH3", "note": "1.0 per nm²; no bond to the surface; its class is unchecked against measurements", "r²SCAN+rVV10": -0.29, "rev-vdW-DF2": -0.25, "RPBE-D3": -0.22, "HSE06-D3": -0.28, "ωB97M-V": -0.29}], "agreement": {"margin": 0.05, "all methods": {"on_each_member's_sign": {"agree": 3, "disagree": 0}, "on_each_pair's_order": {"agree": 2, "disagree": 1}}, "rev-vdW-DF2 against r²SCAN+rVV10": {"on_each_member's_sign": {"agree": 3, "disagree": 0}, "on_each_pair's_order": {"agree": 2, "disagree": 0, "too_close_to_tell": 1}, "mean_difference": 0.0, "mean_absolute_difference_as_percent_of_the_mean_size": 12.1, "mean_absolute_difference_in_changes_between_members_as_percent_of_their_mean_size": 36.8}, "RPBE-D3 against r²SCAN+rVV10": {"on_each_member's_sign": {"agree": 3, "disagree": 0}, "on_each_pair's_order": {"agree": 2, "disagree": 0, "too_close_to_tell": 1}, "mean_difference": 0.01, "mean_absolute_difference_as_percent_of_the_mean_size": 16.7, "mean_absolute_difference_in_changes_between_members_as_percent_of_their_mean_size": 52.6}, "HSE06-D3 against r²SCAN+rVV10": {"on_each_member's_sign": {"agree": 3, "disagree": 0}, "on_each_pair's_order": {"agree": 2, "disagree": 0, "too_close_to_tell": 1}, "mean_difference": 0.03, "mean_absolute_difference_as_percent_of_the_mean_size": 13.6, "mean_absolute_difference_in_changes_between_members_as_percent_of_their_mean_size": 26.3}, "ωB97M-V against r²SCAN+rVV10": {"on_each_member's_sign": {"agree": 3, "disagree": 0}, "on_each_pair's_order": {"agree": 2, "disagree": 0, "too_close_to_tell": 1}, "mean_difference": 0.0267, "mean_absolute_difference_as_percent_of_the_mean_size": 12.1, "mean_absolute_difference_in_changes_between_members_as_percent_of_their_mean_size": 31.6}}}]}